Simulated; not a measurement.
{"series": "Wet etching by HF₂⁻, with 3 further water molecules: Ge–H, with OH or GeH₃ on the centre", "what_changes": "the number of GeH₃ groups on the centre", "about": "These values are gathered from the members' own records, and the series may have further members that aren't given here. A pair of members is compared in the methods that have both. The methods disagree on it if two put it in opposite orders, each by more than any stated margin, and it's otherwise too close to tell if one is within that margin. Signs are counted likewise. A percentage is null where the mean size is within the margin. Agreement between methods doesn't show that they're right.", "quantities": [{"quantity": "the free-energy barrier at 25 °C, in kJ/mol, as the largest rise from the separate reactants, their complex or an intermediate", "methods_and_checks": ["Each cluster is a free molecule, whose name gives the bond that breaks after a dash, or as atoms 1 and 2 of its SMILES, and one step's rate isn't a film's etch rate. The functionals' values are def2-TZVPD single points by PySCF 2.15.1, in SMD water unless another continuum is named, on B3LYP-D4's structures, which a learned potential proposed, and with B3LYP-D4's vibrations. Any CCSD(T) is Psi4 1.11's DLPNO, with MP2's correction to the basis limit and ωB97M-V's solvation. The separate reactants are the cluster alone, and the etchant with its waters, each at 1 mol/L but for water, which is pure. Every method's barrier is along the path whose top is the lowest found by ωB97M-V, though it may start from a minimum beside that path, and every method's highest free energy is on that same path, which needn't be the lowest by the other methods. These calculations missed their check against measurements. ωB97M-V's barriers are 13 kJ/mol (17%) off on average for molecules in water, and order 49 of 53 clearly different pairs rightly, but its differences are about as far off as the measured ones are large. Against films' etch rates it's 27 kJ/mol (30%) off for Si, Ge and their compounds, and 44 (54%) too low for metals' oxides. It orders only 24 of 35 clear pairs of films rightly, and wrongly makes nitride faster than silica in dilute HF, and Ge slower than Si in H₂O₂."], "members": [{"member": "Ge(OH)₃–H", "note": "Associative.", "ωB97M-V": 122.2, "PBE0-D3(BJ)": 115.7, "r²SCAN-D4": 94.1, "LC-ωPBE-D3(BJ)": 131.4, "CCSD(T)": 140.8, "ωB97M-V in C-PCM": 111.1}, {"member": "Ge(GeH₃)(OH)₂–H", "note": "Associative.", "ωB97M-V": 123.3, "PBE0-D3(BJ)": 116.3, "r²SCAN-D4": 98.1, "LC-ωPBE-D3(BJ)": 132.2, "ωB97M-V in C-PCM": 115.1}, {"member": "Ge(GeH₃)₂(OH)–H", "note": "Associative.", "ωB97M-V": 126.0, "PBE0-D3(BJ)": 121.8, "r²SCAN-D4": 105.6, "LC-ωPBE-D3(BJ)": 135.4, "ωB97M-V in C-PCM": 124.3}, {"member": "Ge(GeH₃)₃–H", "note": "Direct.", "ωB97M-V": 144.9, "PBE0-D3(BJ)": 143.4, "r²SCAN-D4": 129.0, "LC-ωPBE-D3(BJ)": 153.0, "ωB97M-V in C-PCM": 145.7}], "agreement": {"margin": 4.0, "all methods": {"on_each_member's_sign": {"agree": 4, "disagree": 0}, "on_each_pair's_order": {"agree": 3, "disagree": 0, "too_close_to_tell": 3}}, "PBE0-D3(BJ) against ωB97M-V": {"on_each_member's_sign": {"agree": 4, "disagree": 0}, "on_each_pair's_order": {"agree": 3, "disagree": 0, "too_close_to_tell": 3}, "mean_difference": -4.8, "mean_absolute_difference_as_percent_of_the_mean_size": 3.7, "mean_absolute_difference_in_changes_between_members_as_percent_of_their_mean_size": 26.6}, "r²SCAN-D4 against ωB97M-V": {"on_each_member's_sign": {"agree": 4, "disagree": 0}, "on_each_pair's_order": {"agree": 3, "disagree": 0, "too_close_to_tell": 3}, "mean_difference": -22.4, "mean_absolute_difference_as_percent_of_the_mean_size": 17.4, "mean_absolute_difference_in_changes_between_members_as_percent_of_their_mean_size": 58.5}, "LC-ωPBE-D3(BJ) against ωB97M-V": {"on_each_member's_sign": {"agree": 4, "disagree": 0}, "on_each_pair's_order": {"agree": 3, "disagree": 0, "too_close_to_tell": 3}, "mean_difference": 8.9, "mean_absolute_difference_as_percent_of_the_mean_size": 6.9, "mean_absolute_difference_in_changes_between_members_as_percent_of_their_mean_size": 5.9}, "ωB97M-V in C-PCM against ωB97M-V": {"on_each_member's_sign": {"agree": 4, "disagree": 0}, "on_each_pair's_order": {"agree": 3, "disagree": 0, "too_close_to_tell": 3}, "mean_difference": -5.05, "mean_absolute_difference_as_percent_of_the_mean_size": 4.2, "mean_absolute_difference_in_changes_between_members_as_percent_of_their_mean_size": 59.6}}}, {"quantity": "the path's highest free energy above the separate reactants at 25 °C, in kJ/mol", "methods_and_checks": ["Each cluster is a free molecule, whose name gives the bond that breaks after a dash, or as atoms 1 and 2 of its SMILES, and one step's rate isn't a film's etch rate. The functionals' values are def2-TZVPD single points by PySCF 2.15.1, in SMD water unless another continuum is named, on B3LYP-D4's structures, which a learned potential proposed, and with B3LYP-D4's vibrations. Any CCSD(T) is Psi4 1.11's DLPNO, with MP2's correction to the basis limit and ωB97M-V's solvation. The separate reactants are the cluster alone, and the etchant with its waters, each at 1 mol/L but for water, which is pure. Every method's barrier is along the path whose top is the lowest found by ωB97M-V, though it may start from a minimum beside that path, and every method's highest free energy is on that same path, which needn't be the lowest by the other methods. These calculations missed their check against measurements. ωB97M-V's barriers are 13 kJ/mol (17%) off on average for molecules in water, and order 49 of 53 clearly different pairs rightly, but its differences are about as far off as the measured ones are large. Against films' etch rates it's 27 kJ/mol (30%) off for Si, Ge and their compounds, and 44 (54%) too low for metals' oxides. It orders only 24 of 35 clear pairs of films rightly, and wrongly makes nitride faster than silica in dilute HF, and Ge slower than Si in H₂O₂."], "members": [{"member": "Ge(OH)₃–H", "ωB97M-V": 122.2, "PBE0-D3(BJ)": 115.7, "r²SCAN-D4": 94.1, "LC-ωPBE-D3(BJ)": 131.4, "CCSD(T)": 140.8, "ωB97M-V in C-PCM": 111.1}, {"member": "Ge(GeH₃)(OH)₂–H", "ωB97M-V": 123.3, "PBE0-D3(BJ)": 116.3, "r²SCAN-D4": 98.1, "LC-ωPBE-D3(BJ)": 132.2, "ωB97M-V in C-PCM": 115.1}, {"member": "Ge(GeH₃)₂(OH)–H", "ωB97M-V": 126.0, "PBE0-D3(BJ)": 121.8, "r²SCAN-D4": 105.6, "LC-ωPBE-D3(BJ)": 135.4, "ωB97M-V in C-PCM": 124.3}, {"member": "Ge(GeH₃)₃–H", "ωB97M-V": 144.9, "PBE0-D3(BJ)": 143.4, "r²SCAN-D4": 129.0, "LC-ωPBE-D3(BJ)": 153.0, "ωB97M-V in C-PCM": 145.7}], "agreement": {"margin": 4.0, "all methods": {"on_each_member's_sign": {"agree": 4, "disagree": 0}, "on_each_pair's_order": {"agree": 3, "disagree": 0, "too_close_to_tell": 3}}, "PBE0-D3(BJ) against ωB97M-V": {"on_each_member's_sign": {"agree": 4, "disagree": 0}, "on_each_pair's_order": {"agree": 3, "disagree": 0, "too_close_to_tell": 3}, "mean_difference": -4.8, "mean_absolute_difference_as_percent_of_the_mean_size": 3.7, "mean_absolute_difference_in_changes_between_members_as_percent_of_their_mean_size": 26.6}, "r²SCAN-D4 against ωB97M-V": {"on_each_member's_sign": {"agree": 4, "disagree": 0}, "on_each_pair's_order": {"agree": 3, "disagree": 0, "too_close_to_tell": 3}, "mean_difference": -22.4, "mean_absolute_difference_as_percent_of_the_mean_size": 17.4, "mean_absolute_difference_in_changes_between_members_as_percent_of_their_mean_size": 58.5}, "LC-ωPBE-D3(BJ) against ωB97M-V": {"on_each_member's_sign": {"agree": 4, "disagree": 0}, "on_each_pair's_order": {"agree": 3, "disagree": 0, "too_close_to_tell": 3}, "mean_difference": 8.9, "mean_absolute_difference_as_percent_of_the_mean_size": 6.9, "mean_absolute_difference_in_changes_between_members_as_percent_of_their_mean_size": 5.9}, "ωB97M-V in C-PCM against ωB97M-V": {"on_each_member's_sign": {"agree": 4, "disagree": 0}, "on_each_pair's_order": {"agree": 3, "disagree": 0, "too_close_to_tell": 3}, "mean_difference": -5.05, "mean_absolute_difference_as_percent_of_the_mean_size": 4.2, "mean_absolute_difference_in_changes_between_members_as_percent_of_their_mean_size": 59.6}}}]}